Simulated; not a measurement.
{"formula": "Y9Al3O2", "space_group": "P-3m1", "property": "magnetic ground state among collinear orders", "method": {"name": "r²SCAN", "program": "dft", "known_error": "On metals with no moment on V to Ni or in an f shell in our tests, it told rightly whether a magnet has a net moment or is an antiferromagnet in 4 of 7, gave moments to 7 of 18 that have no magnetic order, and made weak magnets' moments several times too large. Its competing phases and elements may have used one too. Put on one zero, their energies agreed within 0.13 meV per atom in nine of ten, but about one magnetic run in fifty ended in another state."}, "notes": ["The moments are spins alone, and a site's is that within a sphere whose radius is about 0.4 of its atom's shortest bond.", "A label such as Y2 counts that element's sites, in the structure's order.", "The polarisation is averaged over about 0.1 eV."], "caution": "Some of these results are doubtful; see the notes after them.", "structure": {"cell": {"a": 6.738, "c": 8.26}, "sites": [["Y", "3e", 0.5, 0, 0], ["Y", "6i", 0.1675, 0.8325, 0.3325], ["Al", "1a", 0, 0, 0], ["Al", "2d", "1/3", "2/3", 0.6669], ["O", "2d", "1/3", "2/3", 0.1587]], "relaxed_in": "r²SCAN", "starting_structure": "a guess, made by putting other elements into a known structure and scaling its cell"}, "values": {"magnetic_order": "ferromagnetic", "kind_of_order_is_decided_in_this_method": true, "net_moment_μB_per_formula_unit": 2.88, "magnetisation_T": 0.1, "site_moments_μB": {"Y2": 0.13}, "spin_polarisation_at_fermi_level_percent": 15, "list_of_orders": [{"order": "parallel spins", "energy_meV_per_magnetic_atom": 0}, {"order": "no moments", "energy_meV_per_magnetic_atom": 12.6}]}, "ground_state": {"method": "r²SCAN", "program": "dft", "energy_above_hull_meV_per_atom": 49}, "notes_on_the_results": {"notes": ["By their coarse meshes of k-points, the list's energies can be several meV off.", "DFT often gives a metal weak moments that the real one lacks, so this one's may not be real.", "This is the lowest state found from seven collinear starts. The list's distances and energies, per magnetic atom, are from rougher runs with fewer k-points, on the structure relaxed from parallel spins. With the two compared states relaxed and with the full k-points, the best other state lies 11.9 meV per magnetic atom higher. Most of the moment lies outside the spheres of the atoms that count as magnetic, so these energies aren't couplings between those atoms' spins. The atoms that count as magnetic here are 2/3 of the Y."]}}